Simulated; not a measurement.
{"material": "F-43m CdS(110) on P-43n Ag₃PO₄(110)", "family": "junctions of semiconductors and insulators", "design": {"substrate": "Ag3PO4", "film": "CdS F-43m", "fit": 1}, "method": "One abrupt interface between two stoichiometric slabs in vacuum, at 0 K, with the film strained to the substrate. Indices are on the axes of each space group's standard setting. Each crystal was relaxed beforehand in r²SCAN+rVV10 in VASP. The learned potential PET-MAD ranked its faces and endings, and with D3 chose the arrangement, and but for magnetic metals and some other magnets set the film's thinning and inner displacements and each slab's far face, which DFT holds as they are. r²SCAN+rVV10 in our DFT code (PAW, 480 eV, dipole correction) relaxed up to 6 Å on each side of the interface, and the same atoms of each slab alone, for up to three pairs of endings. The values are those of the pair with the highest work of separation less the cost of its two cuts, which is the potential's less what the bare slabs gain in DFT. Band edges are those of the unstrained bulk crystals in HSE06, plus any spin–orbit shift from r²SCAN in VASP, lined up by the atoms' potentials in each slab's middle, and followed to the interface along any field there.", "check_against_measurements": {"summary": "The valence offsets were compared with published measurements on 103 pairs, whatever face was measured, and the conduction offsets on 40, many of them derived from measured gaps. They were 0.91 and 0.93 eV off (root mean square). Half of the valence offsets were within 0.38 eV, but 19 missed by over 1 eV, and the worst by 3.9 eV. Sorted afterwards, those with a face that is said to be made neutral by a partly filled plane, or with a warning of a field, did no better than predicting no change, and those with a gap of over 6 eV were about 1.2 eV off. The work and the dipole are unchecked. About a fifth of the library was added after this comparison: most of its magnets, ordered alloys and semimetals, every crystal of over 24 atoms, and those with Pr, Nd or a noble gas.", "properties": {"valence offset": {"bar": "missed, with a mean error in a change of 0.92 eV, against a bar of 0.35 and 1.76 for predicting no change", "least_change_taken_as_resolved": "0.95 eV"}, "conduction offset": {"bar": "missed, with a mean error in a change of 0.70 eV, against a bar of 0.35 and 1.42 for predicting no change", "least_change_taken_as_resolved": "0.95 eV"}}}, "known_limit": "Our DFT code often warns that a k-mesh, which is shifted off Γ, lacks the crystal's symmetry. For 107 bulk crystals with that warning, the HSE06 gaps were within 0.1 eV of VASP's. Its effect on the slabs is untested.", "warnings": ["Nothing tests how far the two crystals would react in time, or whether this interface could be grown. Other faces, endings or oxygen contents can give very different values."], "caution": "Some of these results are doubtful; see the notes after them.", "substrate": {"formula": "Ag3PO4", "space_group": "P-43n", "lattice_lengths_A": [5.982, 5.982, 5.982], "face": "(110)", "cells_in_the_ending": 1, "outer_planes_before_relaxing": "Ag, Ag₂O₂ at 1.0 Å, P₂O₄ at 2.1 Å (the cut goes through a plane of Ag₂, and leaves it partly filled, with Ag)", "on_the_relaxed_bare_face": "each element's outermost atom lies at a depth of 0.0 Å for Ag, 0.2 Å for O and 1.3 Å for P", "hse06_gap_eV": 1.77, "r2scan_rvv10_gap_without_spin_orbit_coupling_eV": 0.56, "spin_orbit_coupling_included": true, "bare_ionisation_energy_eV": 6.37, "bare_electron_affinity_eV": 4.6}, "film": {"formula": "CdS", "space_group": "F-43m", "lattice_lengths_A": [5.862, 5.862, 5.862], "face": "(110)", "cells_in_the_ending": 1, "outer_planes_before_relaxing": "CdS, CdS at 2.1 Å", "on_the_relaxed_bare_face": "each element's outermost atom lies at a depth of 0.0 Å for S and 0.6 Å for Cd", "note": "The lattice lengths are the unstrained crystal's, and the bare levels the strained film's.", "hse06_gap_eV": 2.11, "r2scan_rvv10_gap_without_spin_orbit_coupling_eV": 1.5, "spin_orbit_coupling_included": true, "bare_ionisation_energy_eV": 6.69, "bare_electron_affinity_eV": 4.58}, "fit": "2 cells of CdS(110) on 1 of Ag₃PO₄(110), with [001] along [001], in 50.6 Å² and 140 atoms; the film is strained by +2.1% and +2.1% in the plane and −2.2% along its normal", "values": {"valence_offset_eV": -0.41, "conduction_offset_eV": -0.07, "work_of_separation_J_per_m2": 0.92, "shortest_distance_across_A": 2.19, "interface_dipole_eV": -0.09, "alignment": "between types I and II, as the two conduction edges are nearly level"}, "standard_errors": {}, "definitions": {"valence_offset_eV": "The film's valence edge less the substrate's.", "conduction_offset_eV": "The film's conduction edge less the substrate's.", "work_of_separation_J_per_m2": "The energy to part the interface into two relaxed slabs, with the film still strained.", "shortest_distance_across_A": "The shortest distance between an atom of the substrate and one of the film.", "interface_dipole_eV": "How far joining raises the film's levels against the substrate's, from where a common vacuum level puts them."}, "search": ["the learned potential PET-MAD, with D3's dispersion, relaxed 32 placings, and has a work of separation of 0.89 J/m² for this one", "Ag₃PO₄ ends, before relaxing and in one cell of its face, in Ag, Ag₂O₂ at 1.0 Å, P₂O₄ at 2.1 Å (the cut goes through a plane of Ag₂, and leaves it partly filled, with Ag)", "CdS ends, before relaxing and in one cell of its face, in CdS, CdS at 2.1 Å"], "other_endings": [], "bonding": "shortest distance across 2.19 Å (Cd–O, the film's atom first); contacts within 1.17 times their covalent radii and 0.7 Å of both atoms' shortest: Cd–O 2.0 per nm² at 2.19 Å, S–Ag 4.0 per nm² at 2.36–2.39 Å, Cd–Ag 2.0 per nm² at 3.01 Å", "structure": {"cell_A": [[5.982, 0.0, 0.0], [0.0, 8.46, 0.0], [0.0, 0.0, 60.48]], "symbols": "Ag O O Ag Ag P P O O O O Ag Ag O O Ag Ag O O Ag Ag P P O O O O Ag Ag O O Ag Ag O O Ag Ag P P O O O O Ag Ag O O Ag Ag O O Ag Ag P P O O O O Ag Ag O O Ag Ag O O Ag Ag P P O O O O Ag Ag O O Ag Ag O O Ag Ag P P O O O O Ag Ag O O Ag Cd S Cd S Cd S Cd S Cd S Cd S Cd S Cd S Cd S Cd S Cd S Cd S Cd S Cd S Cd S Cd S Cd S Cd S Cd S Cd S Cd S Cd S", "substrate_atoms": 96, "positions_from_the_learned_potential_A": [[5.54, 6.86, 7.1], [4.98, 4.51, 7.38], [1.56, 8.36, 7.32], [5.74, 1.02, 7.88], [3.03, 3.54, 7.76], [5.96, 4.26, 8.55], [2.69, 8.44, 8.35], [3.57, 7.17, 8.33], [3.6, 1.22, 8.1], [0.92, 3.06, 8.28], [0.85, 5.51, 8.81], [3.13, 5.5, 9.76], [5.92, 7.22, 9.88], [5.11, 3.98, 9.84], [2.06, 0.13, 9.79], [4.88, 1.98, 10.58], [1.93, 2.2, 10.56], [5.07, 8.46, 11.53], [2.11, 4.24, 11.51], [5.95, 5.13, 11.8], [2.92, 7.51, 11.72], [0.0, 0.0, 12.79], [2.99, 4.23, 12.79], [3.88, 2.97, 12.79], [3.88, 5.49, 12.79], [0.89, 7.2, 12.79], [0.89, 1.26, 12.79], [2.99, 1.06, 13.85], [0.0, 3.17, 13.85], [5.09, 0.0, 14.06], [2.1, 4.23, 14.06], [4.49, 6.34, 14.91], [1.5, 6.34, 14.91], [5.09, 4.23, 15.76], [2.1, 0.0, 15.76], [0.0, 1.06, 15.97], [2.99, 3.17, 15.97], [0.0, 4.23, 17.02], [2.99, 0.0, 17.02], [3.88, 7.2, 17.02], [3.88, 1.26, 17.02], [0.89, 2.97, 17.02], [0.89, 5.49, 17.02], [2.99, 5.29, 18.08], [0.0, 7.4, 18.08], [5.09, 4.23, 18.29], [2.1, 0.0, 18.29], [4.49, 2.11, 19.14], [1.5, 2.11, 19.14], [5.09, 0.0, 19.99], [2.1, 4.23, 19.99], [0.0, 5.29, 20.2], [2.99, 7.4, 20.2], [0.0, 0.0, 21.25], [2.99, 4.23, 21.25], [3.88, 2.97, 21.25], [3.88, 5.49, 21.25], [0.89, 7.2, 21.25], [0.89, 1.26, 21.25], [2.99, 1.06, 22.31], [0.0, 3.17, 22.31], [5.09, 0.0, 22.52], [2.1, 4.23, 22.52], [4.49, 6.34, 23.37], [1.5, 6.34, 23.37], [5.09, 4.23, 24.22], [2.1, 0.0, 24.22], [0.0, 1.06, 24.43], [2.99, 3.17, 24.43], [0.0, 4.23, 25.48], [2.99, 0.0, 25.48], [3.88, 7.2, 25.48], [3.88, 1.26, 25.48], [0.89, 2.97, 25.48], [0.89, 5.49, 25.48], [2.97, 5.22, 26.55], [5.96, 7.47, 26.57], [5.08, 4.22, 26.74], [2.1, 0.0, 26.75], [4.05, 2.1, 27.63], [1.03, 2.02, 27.66], [5.07, 0.03, 28.56], [1.77, 4.15, 28.28], [5.6, 5.47, 28.59], [2.85, 7.28, 28.55], [5.96, 8.42, 29.82], [2.54, 4.19, 29.63], [3.55, 2.99, 29.66], [3.35, 5.49, 29.76], [0.16, 6.94, 30.25], [1.37, 0.57, 29.47], [2.42, 1.33, 31.24], [5.58, 3.26, 30.4], [5.36, 0.78, 30.97], [1.54, 4.05, 30.81], [1.85, 6.66, 31.57], [4.56, 4.4, 52.76], [3.44, 6.51, 53.38], [1.97, 6.51, 51.35], [0.54, 4.39, 51.21], [4.96, 4.38, 49.17], [3.52, 6.5, 49.25], [2.01, 6.48, 47.2], [0.57, 4.37, 47.2], [5.0, 4.37, 45.17], [3.56, 6.48, 45.17], [2.01, 6.48, 43.15], [0.57, 4.37, 43.15], [5.0, 4.37, 41.12], [3.56, 6.48, 41.12], [2.01, 6.48, 39.09], [0.57, 4.37, 39.09], [5.02, 4.38, 37.07], [3.57, 6.48, 37.09], [2.02, 6.49, 35.07], [0.54, 4.39, 34.97], [4.71, 4.35, 33.19], [3.62, 6.56, 33.11], [4.56, 0.17, 52.76], [3.44, 2.28, 53.38], [1.97, 2.28, 51.35], [0.54, 0.16, 51.21], [4.96, 0.15, 49.17], [3.52, 2.27, 49.25], [2.01, 2.25, 47.2], [0.57, 0.14, 47.2], [5.0, 0.14, 45.17], [3.56, 2.25, 45.17], [2.01, 2.25, 43.15], [0.57, 0.14, 43.15], [5.0, 0.14, 41.12], [3.56, 2.25, 41.12], [2.01, 2.25, 39.09], [0.57, 0.14, 39.09], [4.99, 0.15, 37.07], [3.57, 2.28, 37.09], [1.96, 2.28, 35.12], [0.59, 0.14, 35.06], [5.08, 0.16, 33.06], [3.53, 2.19, 33.16]], "relaxed_positions_A": [[5.54, 6.86, 7.1], [4.98, 4.51, 7.38], [1.56, 8.36, 7.32], [5.74, 1.02, 7.88], [3.03, 3.54, 7.76], [5.96, 4.26, 8.55], [2.69, 8.44, 8.35], [3.57, 7.17, 8.33], [3.6, 1.22, 8.1], [0.92, 3.06, 8.28], [0.85, 5.51, 8.81], [3.13, 5.5, 9.76], [5.92, 7.22, 9.88], [5.11, 3.98, 9.84], [2.06, 0.13, 9.79], [4.88, 1.98, 10.58], [1.93, 2.2, 10.56], [5.07, 8.46, 11.53], [2.11, 4.24, 11.51], [5.95, 5.13, 11.8], [2.92, 7.51, 11.72], [0.0, 0.0, 12.79], [2.99, 4.23, 12.79], [3.88, 2.97, 12.79], [3.88, 5.49, 12.79], [0.89, 7.2, 12.79], [0.89, 1.26, 12.79], [2.99, 1.06, 13.85], [0.0, 3.17, 13.85], [5.09, 0.0, 14.06], [2.1, 4.23, 14.06], [4.49, 6.34, 14.91], [1.5, 6.34, 14.91], [5.09, 4.23, 15.76], [2.1, 0.0, 15.76], [0.0, 1.06, 15.97], [2.99, 3.17, 15.97], [0.0, 4.23, 17.02], [2.99, 0.0, 17.02], [3.88, 7.2, 17.02], [3.88, 1.26, 17.02], [0.89, 2.97, 17.02], [0.89, 5.49, 17.02], [2.99, 5.29, 18.08], [0.0, 7.4, 18.08], [5.09, 4.23, 18.29], [2.1, 0.0, 18.29], [4.49, 2.11, 19.14], [1.5, 2.11, 19.14], [5.09, 0.0, 19.99], [2.1, 4.23, 19.99], [0.0, 5.29, 20.2], [2.99, 7.4, 20.2], [0.0, 0.0, 21.25], [2.99, 4.23, 21.25], [3.88, 2.97, 21.25], [3.88, 5.49, 21.25], [0.89, 7.2, 21.25], [0.89, 1.26, 21.25], [2.99, 1.06, 22.31], [0.0, 3.17, 22.31], [5.09, 0.0, 22.52], [2.1, 4.23, 22.52], [4.49, 6.34, 23.37], [1.5, 6.34, 23.37], [5.09, 4.23, 24.22], [2.1, 0.0, 24.22], [0.0, 1.06, 24.43], [2.99, 3.17, 24.43], [0.0, 4.23, 25.48], [2.99, 0.0, 25.48], [3.88, 7.2, 25.48], [3.88, 1.26, 25.48], [0.89, 2.97, 25.48], [0.89, 5.49, 25.48], [2.97, 5.22, 26.54], [5.96, 7.47, 26.54], [5.08, 4.22, 26.75], [2.1, -0.01, 26.75], [4.16, 2.11, 27.64], [1.13, 2.03, 27.64], [5.05, 0.03, 28.53], [1.79, 4.17, 28.3], [5.61, 5.47, 28.58], [2.87, 7.29, 28.57], [5.93, 8.42, 29.79], [2.56, 4.2, 29.64], [3.57, 3.01, 29.67], [3.37, 5.51, 29.77], [0.14, 6.95, 30.23], [1.34, 0.58, 29.46], [2.46, 1.32, 31.19], [5.61, 3.24, 30.42], [5.31, 0.78, 30.94], [1.57, 4.08, 30.82], [1.86, 6.68, 31.52], [4.54, 4.42, 52.73], [3.42, 6.53, 53.36], [1.95, 6.53, 51.33], [0.52, 4.41, 51.18], [4.94, 4.4, 49.14], [3.5, 6.51, 49.23], [1.99, 6.5, 47.18], [0.55, 4.39, 47.18], [4.98, 4.38, 45.15], [3.54, 6.5, 45.15], [1.99, 6.5, 43.12], [0.55, 4.39, 43.12], [4.98, 4.38, 41.1], [3.54, 6.5, 41.09], [1.99, 6.5, 39.07], [0.55, 4.39, 39.07], [5.01, 4.39, 37.02], [3.55, 6.49, 37.06], [2.02, 6.48, 35.03], [0.52, 4.4, 34.93], [4.73, 4.34, 33.08], [3.63, 6.56, 33.07], [4.54, 0.19, 52.73], [3.42, 2.3, 53.36], [1.95, 2.3, 51.33], [0.52, 0.18, 51.18], [4.94, 0.17, 49.14], [3.5, 2.28, 49.23], [1.99, 2.27, 47.18], [0.55, 0.16, 47.18], [4.98, 0.16, 45.15], [3.54, 2.27, 45.15], [1.99, 2.27, 43.12], [0.55, 0.16, 43.12], [4.98, 0.16, 41.1], [3.54, 2.27, 41.09], [1.99, 2.27, 39.07], [0.55, 0.16, 39.07], [4.97, 0.15, 37.04], [3.56, 2.28, 37.07], [1.95, 2.29, 35.09], [0.6, 0.14, 35.04], [5.09, 0.17, 33.03], [3.53, 2.18, 33.15]], "largest_force_eV_per_A": 0.057}, "notes_on_the_results": {"warnings": ["Ag₃PO₄'s bare levels, and so the dipole, are those of its partly filled plane, and may be far from a real surface's. So may the line-up, where the crystals hardly bond.", "Alone, the slab of Ag₃PO₄ has rearranged, moving an atom of Ag by 2.1 Å. Its bare levels are that slab's, and the work is measured against it."]}, "run_times": ["structure search with the learned potential PET-MAD and D3 (140 atoms): 341 s on 16 vCPUs (AMD EPYC).", "r²SCAN+rVV10 potentials and edges of a bulk crystal in our DFT code, 2 runs (2 to 16 atoms): 12 to 13 s each on 16 vCPUs (Intel Xeon).", "HSE06 band edges of a bulk crystal in our DFT code, 2 runs (2 to 16 atoms): 7 to 15 s each on 16 vCPUs (AMD EPYC, Intel Xeon).", "r²SCAN+rVV10 relaxation of a slab in our DFT code, 3 runs (44 to 140 atoms): 63 to 616 s each on 16 vCPUs (AMD EPYC, Intel Xeon).", "r²SCAN+rVV10 single point of a slab in our DFT code, 3 runs (44 to 140 atoms): 43 to 575 s each on 16 vCPUs (AMD EPYC, Intel Xeon)."]}